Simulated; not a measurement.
{"material": "Fm-3m HfO₂(110) on R-3 ZnSnF₆(01-12)", "family": "junctions of semiconductors and insulators", "design": {"substrate": "ZnSnF6", "film": "HfO2 Fm-3m", "fit": 1}, "method": "One abrupt interface between two stoichiometric slabs in vacuum, at 0 K, with the film strained to the substrate. Indices are on the axes of each space group's standard setting. Each crystal was relaxed beforehand in r²SCAN+rVV10 in VASP. The learned potential PET-MAD ranked its faces and endings, and with D3 chose the arrangement, and but for magnetic metals and some other magnets set the film's thinning and inner displacements and each slab's far face, which DFT holds as they are. r²SCAN+rVV10 in our DFT code (PAW, 480 eV, dipole correction) relaxed up to 6 Å on each side of the interface, and the same atoms of each slab alone, for up to three pairs of endings. The values are those of the pair with the highest work of separation less the cost of its two cuts, which is the potential's less what the bare slabs gain in DFT. Band edges are those of the unstrained bulk crystals in HSE06, plus any spin–orbit shift from r²SCAN in VASP, lined up by the atoms' potentials in each slab's middle, and followed to the interface along any field there.", "check_against_measurements": {"summary": "The valence offsets were compared with published measurements on 103 pairs, whatever face was measured, and the conduction offsets on 40, many of them derived from measured gaps. They were 0.91 and 0.93 eV off (root mean square). Half of the valence offsets were within 0.38 eV, but 19 missed by over 1 eV, and the worst by 3.9 eV. Sorted afterwards, those with a face that is said to be made neutral by a partly filled plane, or with a warning of a field, did no better than predicting no change, and those with a gap of over 6 eV were about 1.2 eV off. The work and the dipole are unchecked. About a fifth of the library was added after this comparison: most of its magnets, ordered alloys and semimetals, every crystal of over 24 atoms, and those with Pr, Nd or a noble gas.", "properties": {"valence offset": {"bar": "missed, with a mean error in a change of 0.92 eV, against a bar of 0.35 and 1.76 for predicting no change", "least_change_taken_as_resolved": "0.95 eV"}, "conduction offset": {"bar": "missed, with a mean error in a change of 0.70 eV, against a bar of 0.35 and 1.42 for predicting no change", "least_change_taken_as_resolved": "0.95 eV"}}}, "known_limit": "Our DFT code often warns that a k-mesh, which is shifted off Γ, lacks the crystal's symmetry. For 107 bulk crystals with that warning, the HSE06 gaps were within 0.1 eV of VASP's. Its effect on the slabs is untested.", "warnings": ["Nothing tests how far the two crystals would react in time, or whether this interface could be grown. Other faces, endings or oxygen contents can give very different values."], "caution": "Some of these results are doubtful; see the notes after them.", "substrate": {"formula": "ZnSnF6", "space_group": "R-3", "lattice_lengths_A": [5.0, 5.0, 13.991], "face": "(01-12)", "cells_in_the_ending": 1, "outer_planes_before_relaxing": "F, F₂ at 1.3 Å, ZnSn at 1.8 Å, F₂ at 2.4 Å (the cut goes through a plane of F₂, and leaves it partly filled, with F)", "on_the_relaxed_bare_face": "each element's outermost atom lies at a depth of 0.0 Å for F, 1.7 Å for Sn and 2.0 Å for Zn", "hse06_gap_eV": 6.33, "r2scan_rvv10_gap_without_spin_orbit_coupling_eV": 4.55, "spin_orbit_coupling_included": true, "bare_ionisation_energy_eV": 11.96, "bare_electron_affinity_eV": 5.64}, "film": {"formula": "HfO2", "space_group": "Fm-3m", "lattice_lengths_A": [5.038, 5.038, 5.038], "face": "(110)", "cells_in_the_ending": 1, "outer_planes_before_relaxing": "HfO₂, HfO₂ at 1.8 Å", "on_the_relaxed_bare_face": "each element's outermost atom lies at a depth of 0.0 Å for O and 0.3 Å for Hf", "note": "The lattice lengths are the unstrained crystal's, and the bare levels the strained film's.", "hse06_gap_eV": 5.43, "r2scan_rvv10_gap_without_spin_orbit_coupling_eV": 4.29, "spin_orbit_coupling_included": true, "bare_ionisation_energy_eV": 6.31, "bare_electron_affinity_eV": 0.88}, "fit": "3 cells of HfO₂(110) on 2 of ZnSnF₆(01-12), with [001] along [2-1-10], in 54.8 Å² and 179 atoms; the film is strained by +2.6% and −0.8% in the plane and −1.3% along its normal", "values": {"valence_offset_eV": 3.28, "conduction_offset_eV": 2.38, "work_of_separation_J_per_m2": 1.28, "shortest_distance_across_A": 1.86, "interface_dipole_eV": -2.38, "alignment": "staggered (type II), with the lower conduction edge in ZnSnF₆ and the higher valence edge in HfO₂"}, "standard_errors": {}, "definitions": {"valence_offset_eV": "The film's valence edge less the substrate's.", "conduction_offset_eV": "The film's conduction edge less the substrate's.", "work_of_separation_J_per_m2": "The energy to part the interface into two relaxed slabs, with the film still strained.", "shortest_distance_across_A": "The shortest distance between an atom of the substrate and one of the film.", "interface_dipole_eV": "How far joining raises the film's levels against the substrate's, from where a common vacuum level puts them."}, "search": ["the learned potential PET-MAD, with D3's dispersion, relaxed 32 placings, and has a work of separation of 0.94 J/m² for this one", "ZnSnF₆ ends, before relaxing and in one cell of its face, in F, F₂ at 1.3 Å, ZnSn at 1.8 Å, F₂ at 2.4 Å (the cut goes through a plane of F₂, and leaves it partly filled, with F)", "HfO₂ ends, before relaxing and in one cell of its face, in HfO₂, HfO₂ at 1.8 Å"], "other_endings": [], "bonding": "shortest distance across 1.86 Å (O–Zn, the film's atom first); contacts within 1.17 times their covalent radii and 0.7 Å of both atoms' shortest: O–Zn 1.8 per nm² at 1.86 Å, Hf–F 3.6 per nm² at 2.10–2.14 Å", "structure": {"cell_A": [[5.0, 0.0, 0.0], [0.0, 10.97, 0.0], [0.0, 0.0, 51.2]], "symbols": "F F F Zn Sn F F F F F F Zn Sn F F F F F F Zn Sn F F F F F F Zn Sn F F F F F F Zn Sn F F F F F F Zn Sn F F F F F F Zn Sn F F F F F F Zn Sn F F F F F F Zn Sn F F F F F F Zn Sn F F F Hf O O Hf O O Hf O O Hf O O Hf O O Hf O O Hf O O Hf O O Hf O O Hf O O Hf O O Hf O O Hf O O Hf O O Hf O O Hf O O Hf O O Hf O O Hf O O Hf O O Hf O O Hf O O Hf O O Hf O O Hf O O Hf O O Hf O O Hf O O Hf O O Hf O O Hf O O Hf O O Hf O O", "substrate_atoms": 80, "positions_from_the_learned_potential_A": [[3.21, 4.76, 6.58], [1.49, 2.9, 7.83], [0.85, 0.16, 7.89], [0.01, 1.8, 8.52], [2.48, 4.57, 8.32], [4.04, 3.46, 8.91], [3.37, 0.79, 8.92], [1.83, 4.37, 10.2], [0.79, 1.62, 10.34], [4.13, 5.19, 11.57], [3.41, 2.42, 11.58], [2.5, 4.13, 12.13], [5.0, 1.39, 12.13], [1.61, 0.37, 12.67], [0.87, 3.08, 12.68], [4.26, 1.16, 13.95], [3.24, 3.89, 13.99], [1.63, 1.98, 15.26], [0.89, 4.69, 15.27], [5.0, 0.93, 15.81], [2.5, 3.67, 15.81], [4.11, 2.65, 16.35], [3.37, 5.36, 16.36], [1.76, 3.44, 17.63], [0.74, 0.69, 17.67], [4.13, 4.26, 18.95], [3.39, 1.48, 18.95], [2.49, 3.2, 19.46], [0.0, 0.46, 19.45], [1.57, 4.89, 20.09], [0.89, 2.13, 20.07], [4.2, 0.25, 21.26], [3.22, 3.05, 21.43], [1.7, 1.01, 22.51], [0.96, 3.78, 23.04], [0.06, 0.01, 23.0], [2.58, 2.64, 23.24], [4.24, 1.66, 23.7], [3.44, 4.32, 23.93], [1.87, 1.84, 24.91], [3.21, 10.24, 6.58], [1.49, 8.38, 7.83], [0.85, 5.64, 7.89], [0.01, 7.29, 8.52], [2.48, 10.06, 8.32], [4.04, 8.94, 8.91], [3.37, 6.27, 8.92], [1.83, 9.86, 10.2], [0.79, 7.1, 10.34], [4.13, 10.68, 11.57], [3.41, 7.91, 11.58], [2.5, 9.62, 12.13], [5.0, 6.87, 12.13], [1.61, 5.86, 12.67], [0.87, 8.57, 12.68], [4.26, 6.65, 13.95], [3.24, 9.38, 13.99], [1.63, 7.46, 15.26], [0.89, 10.17, 15.27], [5.0, 6.41, 15.81], [2.5, 9.15, 15.81], [4.11, 8.14, 16.35], [3.37, 10.85, 16.36], [1.76, 8.93, 17.63], [0.74, 6.17, 17.67], [4.13, 9.74, 18.95], [3.39, 6.97, 18.95], [2.49, 8.69, 19.45], [0.0, 5.94, 19.47], [1.57, 10.38, 20.07], [0.9, 7.59, 20.11], [4.27, 5.7, 21.34], [3.26, 8.36, 21.37], [1.57, 6.54, 22.97], [0.98, 9.29, 22.59], [4.9, 5.46, 23.17], [2.55, 8.25, 23.18], [4.05, 7.13, 23.83], [3.57, 9.89, 23.7], [1.74, 8.55, 24.97], [1.82, 1.52, 44.35], [3.1, 10.66, 44.59], [0.72, 10.66, 44.62], [4.35, 10.66, 42.99], [0.5, 1.52, 42.81], [3.04, 8.83, 42.8], [1.98, 8.82, 40.93], [3.43, 10.66, 41.06], [0.95, 10.65, 40.98], [4.46, 10.66, 39.25], [0.7, 8.83, 39.25], [3.23, 1.51, 39.25], [1.96, 8.83, 37.49], [3.2, 10.66, 37.49], [0.73, 10.66, 37.49], [4.46, 10.66, 35.73], [0.7, 8.83, 35.73], [3.23, 8.83, 35.73], [1.96, 8.83, 33.97], [3.2, 10.66, 33.97], [0.73, 10.66, 33.97], [4.46, 10.66, 32.21], [0.7, 8.83, 32.21], [3.23, 8.83, 32.21], [1.93, 8.83, 30.46], [2.96, 10.68, 30.56], [0.49, 10.58, 30.38], [4.56, 10.69, 28.49], [0.85, 8.73, 28.52], [3.4, 8.93, 28.69], [2.14, 9.04, 27.03], [3.23, 10.75, 26.83], [0.81, 10.72, 26.89], [1.82, 5.18, 44.35], [3.1, 3.35, 44.59], [0.72, 3.35, 44.62], [4.35, 3.34, 42.99], [0.5, 5.17, 42.81], [3.04, 1.52, 42.8], [1.98, 1.51, 40.93], [3.43, 3.35, 41.06], [0.95, 3.34, 40.98], [4.46, 3.34, 39.25], [0.7, 1.51, 39.25], [3.23, 5.17, 39.25], [1.96, 1.52, 37.49], [3.2, 3.34, 37.49], [0.73, 3.34, 37.49], [4.46, 3.34, 35.73], [0.7, 1.51, 35.73], [3.23, 1.51, 35.73], [1.96, 1.52, 33.97], [3.2, 3.34, 33.97], [0.73, 3.34, 33.97], [4.46, 3.34, 32.21], [0.7, 1.51, 32.21], [3.23, 1.51, 32.21], [1.96, 1.55, 30.5], [3.01, 3.35, 30.49], [0.53, 3.3, 30.46], [4.49, 3.35, 28.55], [0.84, 1.53, 28.69], [3.36, 1.51, 28.7], [2.04, 1.6, 27.07], [3.15, 3.35, 26.92], [0.74, 3.36, 26.94], [1.82, 8.83, 44.35], [3.1, 7.0, 44.59], [0.72, 7.0, 44.62], [4.35, 7.0, 42.99], [0.5, 8.83, 42.81], [3.04, 5.17, 42.8], [1.98, 5.16, 40.93], [3.43, 7.01, 41.06], [0.95, 7.0, 40.98], [4.46, 7.0, 39.25], [0.7, 5.17, 39.25], [3.23, 8.83, 39.25], [1.96, 5.17, 37.49], [3.2, 7.0, 37.49], [0.73, 7.0, 37.49], [4.46, 7.0, 35.73], [0.7, 5.17, 35.73], [3.23, 5.17, 35.73], [1.96, 5.17, 33.97], [3.2, 7.0, 33.97], [0.73, 7.0, 33.97], [4.46, 7.0, 32.21], [0.7, 5.17, 32.21], [3.23, 5.17, 32.21], [1.95, 5.21, 30.51], [3.0, 7.01, 30.48], [0.51, 7.04, 30.42], [4.47, 6.96, 28.43], [0.81, 5.14, 28.8], [3.33, 5.17, 28.71], [1.93, 5.15, 27.15], [2.9, 7.08, 27.02], [0.43, 6.46, 26.74]], "relaxed_positions_A": [[3.21, 4.76, 6.58], [1.49, 2.9, 7.83], [0.85, 0.16, 7.89], [0.01, 1.8, 8.52], [2.48, 4.57, 8.32], [4.04, 3.46, 8.91], [3.37, 0.79, 8.92], [1.83, 4.37, 10.2], [0.79, 1.62, 10.34], [4.13, 5.19, 11.57], [3.41, 2.42, 11.58], [2.5, 4.13, 12.13], [5.0, 1.39, 12.13], [1.61, 0.37, 12.67], [0.87, 3.08, 12.68], [4.26, 1.16, 13.95], [3.24, 3.89, 13.99], [1.63, 1.98, 15.26], [0.89, 4.69, 15.27], [5.0, 0.93, 15.81], [2.5, 3.67, 15.81], [4.11, 2.65, 16.35], [3.37, 5.36, 16.36], [1.76, 3.44, 17.63], [0.74, 0.69, 17.67], [4.13, 4.26, 18.95], [3.39, 1.48, 18.95], [2.5, 3.21, 19.49], [-0.0, 0.46, 19.46], [1.62, 4.92, 20.01], [0.88, 2.14, 20.03], [4.2, 0.24, 21.26], [3.28, 2.93, 21.34], [1.69, 0.98, 22.5], [0.96, 3.67, 22.71], [0.04, 0.0, 23.01], [2.57, 2.66, 23.15], [4.16, 1.6, 23.72], [3.47, 4.27, 23.79], [1.74, 1.93, 24.83], [3.21, 10.24, 6.58], [1.49, 8.38, 7.83], [0.85, 5.64, 7.89], [0.01, 7.29, 8.52], [2.48, 10.06, 8.32], [4.04, 8.94, 8.91], [3.37, 6.27, 8.92], [1.83, 9.86, 10.2], [0.79, 7.1, 10.34], [4.13, 10.68, 11.57], [3.41, 7.91, 11.58], [2.5, 9.62, 12.13], [5.0, 6.87, 12.13], [1.61, 5.86, 12.67], [0.87, 8.57, 12.68], [4.26, 6.65, 13.95], [3.24, 9.38, 13.99], [1.63, 7.46, 15.26], [0.89, 10.17, 15.27], [5.0, 6.41, 15.81], [2.5, 9.15, 15.81], [4.11, 8.14, 16.35], [3.37, 10.85, 16.36], [1.76, 8.93, 17.63], [0.74, 6.17, 17.67], [4.13, 9.74, 18.95], [3.39, 6.97, 18.95], [2.5, 8.68, 19.47], [-0.0, 5.94, 19.52], [1.59, 10.4, 20.02], [0.88, 7.64, 20.01], [4.38, 5.7, 21.39], [3.33, 8.47, 21.31], [1.59, 6.64, 22.54], [1.02, 9.34, 22.55], [5.17, 5.44, 23.48], [2.56, 8.22, 23.1], [4.01, 7.15, 23.82], [3.57, 9.84, 23.7], [1.64, 8.5, 24.88], [1.63, 1.61, 44.19], [2.91, 10.74, 44.43], [0.52, 10.75, 44.46], [4.15, 10.74, 42.83], [0.3, 1.6, 42.65], [2.84, 8.92, 42.63], [1.79, 8.91, 40.77], [3.24, 10.75, 40.9], [0.76, 10.74, 40.81], [4.27, 10.74, 39.09], [0.51, 8.91, 39.09], [3.03, 1.6, 39.09], [1.77, 8.91, 37.33], [3.01, 10.74, 37.33], [0.53, 10.74, 37.33], [4.27, 10.74, 35.57], [0.51, 8.91, 35.57], [3.03, 8.91, 35.57], [1.77, 8.91, 33.81], [3.01, 10.74, 33.81], [0.53, 10.74, 33.81], [4.27, 10.74, 32.05], [0.51, 8.91, 32.05], [3.03, 8.91, 32.05], [1.73, 8.97, 30.34], [2.66, 10.79, 30.5], [0.2, 10.46, 30.18], [4.47, 10.72, 28.24], [0.56, 8.68, 28.16], [3.11, 9.08, 28.63], [2.05, 9.08, 26.86], [3.18, 10.75, 26.63], [0.77, 10.8, 26.69], [1.63, 5.26, 44.19], [2.91, 3.43, 44.43], [0.52, 3.43, 44.46], [4.15, 3.43, 42.83], [0.3, 5.26, 42.65], [2.84, 1.6, 42.63], [1.79, 1.59, 40.77], [3.24, 3.44, 40.9], [0.76, 3.43, 40.81], [4.27, 3.43, 39.09], [0.51, 1.6, 39.09], [3.03, 5.26, 39.09], [1.77, 1.6, 37.33], [3.01, 3.43, 37.33], [0.53, 3.43, 37.33], [4.27, 3.43, 35.57], [0.51, 1.6, 35.57], [3.03, 1.6, 35.57], [1.77, 1.6, 33.81], [3.01, 3.43, 33.81], [0.53, 3.43, 33.81], [4.27, 3.43, 32.05], [0.51, 1.6, 32.05], [3.03, 1.6, 32.05], [1.81, 1.66, 30.35], [2.89, 3.39, 30.36], [0.42, 3.55, 30.2], [4.32, 3.38, 28.39], [0.68, 1.47, 28.6], [3.22, 1.56, 28.55], [1.93, 1.62, 26.93], [3.16, 3.38, 26.67], [0.76, 3.34, 27.02], [1.63, 8.92, 44.19], [2.91, 7.09, 44.43], [0.52, 7.09, 44.46], [4.15, 7.09, 42.83], [0.3, 8.91, 42.65], [2.84, 5.26, 42.63], [1.79, 5.25, 40.77], [3.24, 7.09, 40.9], [0.76, 7.08, 40.81], [4.27, 7.09, 39.09], [0.51, 5.26, 39.09], [3.03, 8.91, 39.09], [1.77, 5.26, 37.33], [3.01, 7.09, 37.33], [0.53, 7.09, 37.33], [4.27, 7.09, 35.57], [0.51, 5.26, 35.57], [3.03, 5.26, 35.57], [1.77, 5.26, 33.81], [3.01, 7.09, 33.81], [0.53, 7.09, 33.81], [4.27, 7.09, 32.05], [0.51, 5.26, 32.05], [3.03, 5.26, 32.05], [1.74, 5.26, 30.26], [2.88, 7.1, 30.24], [0.41, 7.11, 30.32], [4.14, 7.06, 28.58], [0.67, 5.62, 28.29], [3.2, 5.14, 28.64], [1.93, 5.08, 26.73], [2.9, 7.12, 26.91], [1.08, 5.5, 25.1]], "largest_force_eV_per_A": 0.072}, "notes_on_the_results": {"warnings": ["ZnSnF₆'s bare levels, and so the dipole, are those of its partly filled plane, and may be far from a real surface's. So may the line-up, where the crystals hardly bond.", "The joined cell has rearranged, moving an atom of O in HfO₂ by 2.4 Å, and another search could end elsewhere.", "The crystals have begun to react or mix, and the values include that. These atoms have lost at least half of their shortest bonds to their own crystal, and are bonded to the other: 1 O of HfO₂ (from Hf to Zn)."]}, "run_times": ["structure search with the learned potential PET-MAD and D3 (179 atoms): 650 s on 16 vCPUs (AMD EPYC).", "r²SCAN+rVV10 potentials and edges of a bulk crystal in our DFT code, 2 runs (3 to 8 atoms): 4 to 7 s each on 16 vCPUs (AMD EPYC, Intel Xeon).", "HSE06 band edges of a bulk crystal in our DFT code, 2 runs (3 to 8 atoms): 8 to 13 s each on 16 vCPUs (AMD EPYC, Intel Xeon).", "r²SCAN+rVV10 relaxation of a slab in our DFT code, 4 runs (80 to 179 atoms): 108 to 2,389 s each on 16 vCPUs (Intel Xeon).", "r²SCAN+rVV10 single point of a slab in our DFT code, 3 runs (80 to 179 atoms): 34 to 176 s each on 16 vCPUs (Intel Xeon)."]}